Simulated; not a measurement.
{"series": "Adsorption of H2S on H-ended Ge", "what_changes": "the face", "about": "These values are gathered from the members' own records, and the series may have further members that aren't given here. A pair of members is compared in the methods that have both. The methods disagree on it if two put it in opposite orders, each by more than any stated margin, and it's otherwise too close to tell if one is within that margin. Signs are counted likewise. A percentage is null where the mean size is within the margin. Agreement between methods doesn't show that they're right.", "quantities": [{"quantity": "adsorption energy, in eV", "methods_and_checks": ["Plane-wave PAW DFT, with one adsorbate in a periodic slab's cell. A learned potential proposed the poses, r²SCAN+rVV10 relaxed the best, and the other functionals took its lowest structure, which they relaxed again on metals and left as it was elsewhere, so another form may be lower in them. Each value is for the lowest structure found in which the adsorbate stays whole, counted from the clean slab and the free adsorbate, and is negative for binding. A member that reacted in every start, or in effect in its lowest structure, is missing. Reactions weren't searched for and no barrier was calculated, so a member with no remark on a lower product may be only metastable too. Members can also differ in their cell, as each one's coverage shows, and unlike surfaces in their slab's thickness and in how fully they're ended."], "members": [{"member": "Ge(100)-(2×1), with one H on each dimer atom", "note": "0.8 per nm²; no bond to the surface; its class is unchecked against measurements", "r²SCAN+rVV10": -0.22, "rev-vdW-DF2": -0.2, "RPBE-D3": -0.22, "HSE06-D3": -0.31, "ωB97M-V": -0.27}, {"member": "Ge(110), with one H on each top Ge atom", "note": "0.7 per nm²; no bond to the surface; its class is unchecked against measurements", "r²SCAN+rVV10": -0.15, "rev-vdW-DF2": -0.15, "RPBE-D3": -0.17, "HSE06-D3": -0.2, "ωB97M-V": -0.17}, {"member": "Ge(111), with one H on each top Ge atom", "note": "0.8 per nm²; no bond to the surface; its class is unchecked against measurements", "r²SCAN+rVV10": -0.12, "rev-vdW-DF2": -0.12, "RPBE-D3": -0.15, "HSE06-D3": -0.19, "ωB97M-V": -0.14}], "agreement": {"margin": 0.05, "all methods": {"on_each_member's_sign": {"agree": 3, "disagree": 0}, "on_each_pair's_order": {"agree": 1, "disagree": 0, "too_close_to_tell": 2}}, "rev-vdW-DF2 against r²SCAN+rVV10": {"on_each_member's_sign": {"agree": 3, "disagree": 0}, "on_each_pair's_order": {"agree": 1, "disagree": 0, "too_close_to_tell": 2}, "mean_difference": 0.00667, "mean_absolute_difference_as_percent_of_the_mean_size": 4.1, "mean_absolute_difference_in_changes_between_members_as_percent_of_their_mean_size": 20.0}, "RPBE-D3 against r²SCAN+rVV10": {"on_each_member's_sign": {"agree": 3, "disagree": 0}, "on_each_pair's_order": {"agree": 1, "disagree": 0, "too_close_to_tell": 2}, "mean_difference": -0.0167, "mean_absolute_difference_as_percent_of_the_mean_size": 10.2, "mean_absolute_difference_in_changes_between_members_as_percent_of_their_mean_size": 30.0}, "HSE06-D3 against r²SCAN+rVV10": {"on_each_member's_sign": {"agree": 3, "disagree": 0}, "on_each_pair's_order": {"agree": 2, "disagree": 0, "too_close_to_tell": 1}, "mean_difference": -0.07, "mean_absolute_difference_as_percent_of_the_mean_size": 42.9, "mean_absolute_difference_in_changes_between_members_as_percent_of_their_mean_size": 40.0}, "ωB97M-V against r²SCAN+rVV10": {"on_each_member's_sign": {"agree": 3, "disagree": 0}, "on_each_pair's_order": {"agree": 2, "disagree": 0, "too_close_to_tell": 1}, "mean_difference": -0.03, "mean_absolute_difference_as_percent_of_the_mean_size": 18.4, "mean_absolute_difference_in_changes_between_members_as_percent_of_their_mean_size": 30.0}}}]}